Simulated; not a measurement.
{"material": "R-3m KPrS₂(10-14) on C2/c Ta₂O₅(100)", "family": "junctions of semiconductors and insulators", "design": {"substrate": "Ta2O5", "film": "KPrS2", "fit": 1}, "method": "One abrupt interface between two stoichiometric slabs in vacuum, at 0 K, with the film strained to the substrate. Indices are on the axes of each space group's standard setting. Each crystal was relaxed beforehand in r²SCAN+rVV10 in VASP. The learned potential PET-MAD ranked its faces and endings, and with D3 chose the arrangement, and but for magnetic metals and some other magnets set the film's thinning and inner displacements and each slab's far face, which DFT holds as they are. r²SCAN+rVV10 in our DFT code (PAW, 480 eV, dipole correction) relaxed up to 6 Å on each side of the interface, and the same atoms of each slab alone, for up to three pairs of endings. The values are those of the pair with the highest work of separation less the cost of its two cuts, which is the potential's less what the bare slabs gain in DFT. Band edges are those of the unstrained bulk crystals in HSE06, plus any spin–orbit shift from r²SCAN in VASP, lined up by the atoms' potentials in each slab's middle, and followed to the interface along any field there.", "check_against_measurements": {"summary": "The valence offsets were compared with published measurements on 103 pairs, whatever face was measured, and the conduction offsets on 40, many of them derived from measured gaps. They were 0.91 and 0.93 eV off (root mean square). Half of the valence offsets were within 0.38 eV, but 19 missed by over 1 eV, and the worst by 3.9 eV. Sorted afterwards, those with a face that is said to be made neutral by a partly filled plane, or with a warning of a field, did no better than predicting no change, and those with a gap of over 6 eV were about 1.2 eV off. The work and the dipole are unchecked. About a fifth of the library was added after this comparison: most of its magnets, ordered alloys and semimetals, every crystal of over 24 atoms, and those with Pr, Nd or a noble gas.", "properties": {"valence offset": {"bar": "missed, with a mean error in a change of 0.92 eV, against a bar of 0.35 and 1.76 for predicting no change", "least_change_taken_as_resolved": "0.95 eV"}, "conduction offset": {"bar": "missed, with a mean error in a change of 0.70 eV, against a bar of 0.35 and 1.42 for predicting no change", "least_change_taken_as_resolved": "0.95 eV"}}}, "known_limit": "Our DFT code often warns that a k-mesh, which is shifted off Γ, lacks the crystal's symmetry. For 107 bulk crystals with that warning, the HSE06 gaps were within 0.1 eV of VASP's. Its effect on the slabs is untested.", "warnings": ["The 4f electrons of Pr are held in the core, as for a trivalent atom, by pslibrary's PAW files with an added f projector that was set by agreement with VASP.", "This is the B form of Ta₂O₅, which is made under pressure, and not the form of usual films.", "In real KPrS₂, 4f levels can lie inside this gap, which may then be narrower, and neither code has them.", "Nothing tests how far the two crystals would react in time, or whether this interface could be grown. Other faces, endings or oxygen contents can give very different values."], "substrate": {"formula": "Ta2O5", "space_group": "C2/c", "lattice_lengths_A": [12.798, 4.838, 5.511], "face": "(100)", "cells_in_the_ending": 1, "outer_planes_before_relaxing": "O₂, Ta₂ at 0.8 Å, O₂ at 1.2 Å, O₂ at 2.5 Å", "on_the_relaxed_bare_face": "each element's outermost atom lies at a depth of 0.0 Å for O and 0.8 Å for Ta", "hse06_gap_eV": 4.69, "r2scan_rvv10_gap_without_spin_orbit_coupling_eV": 3.68, "spin_orbit_coupling_included": true, "bare_ionisation_energy_eV": 8.86, "bare_electron_affinity_eV": 4.17}, "film": {"formula": "KPrS2", "space_group": "R-3m", "lattice_lengths_A": [4.207, 4.207, 21.896], "face": "(10-14)", "cells_in_the_ending": 1, "outer_planes_before_relaxing": "KPrS, S at 0.3 Å", "on_the_relaxed_bare_face": "each element's outermost atom lies at a depth of 0.0 Å for S, 0.0 Å for K and 0.3 Å for Pr", "note": "The lattice lengths are the unstrained crystal's, and the bare levels the strained film's.", "hse06_gap_eV": 3.08, "r2scan_rvv10_gap_without_spin_orbit_coupling_eV": 2.54, "spin_orbit_coupling_included": true, "bare_ionisation_energy_eV": 5.34, "bare_electron_affinity_eV": 2.27}, "fit": "3 cells of KPrS₂(10-14) on 4 of Ta₂O₅(100), with [12-3-1] along [010], in 106.6 Å² and 240 atoms; the film is strained by +1.1% and −4.7% in the plane and +0.9% along its normal", "values": {"valence_offset_eV": 2.32, "conduction_offset_eV": 0.71, "work_of_separation_J_per_m2": 0.73, "shortest_distance_across_A": 2.51, "interface_dipole_eV": -1.19, "alignment": "staggered (type II), with the lower conduction edge in Ta₂O₅ and the higher valence edge in KPrS₂"}, "standard_errors": {}, "definitions": {"valence_offset_eV": "The film's valence edge less the substrate's.", "conduction_offset_eV": "The film's conduction edge less the substrate's.", "work_of_separation_J_per_m2": "The energy to part the interface into two relaxed slabs, with the film still strained.", "shortest_distance_across_A": "The shortest distance between an atom of the substrate and one of the film.", "interface_dipole_eV": "How far joining raises the film's levels against the substrate's, from where a common vacuum level puts them."}, "search": ["the learned potential PET-MAD, with D3's dispersion, relaxed 32 placings, and has a work of separation of 0.77 J/m² for this one", "Ta₂O₅ ends, before relaxing and in one cell of its face, in O₂, Ta₂ at 0.8 Å, O₂ at 1.2 Å, O₂ at 2.5 Å", "KPrS₂ ends, before relaxing and in one cell of its face, in KPrS, S at 0.3 Å", "the potential has no spin, and was given La in place of Pr"], "other_endings": [], "bonding": "shortest distance across 2.51 Å (Pr–O, the film's atom first); contacts within 1.17 times their covalent radii and 0.7 Å of both atoms' shortest: Pr–O 6.6 per nm² at 2.51–2.83 Å, S–Ta 3.8 per nm² at 2.56–3.12 Å, K–O 4.7 per nm² at 2.66–3.14 Å", "structure": {"cell_A": [[-9.676, 0.0, 0.0], [-4.838, -11.022, 0.0], [0.0, 0.0, 50.4]], "symbols": "O O Ta Ta O O O O O O Ta Ta O O O O Ta Ta O O O O O O Ta Ta O O O O Ta Ta O O O O O O Ta Ta O O O O Ta Ta O O O O O O Ta Ta O O O O Ta Ta O O O O O O Ta Ta O O O O Ta Ta O O O O O O Ta Ta O O O O Ta Ta O O O O O O Ta Ta O O O O Ta Ta O O O O O O Ta Ta O O O O Ta Ta O O O O O O Ta Ta O O O O Ta Ta O O O O O O Ta Ta O O O O Ta Ta O O O O O O Ta Ta O O O O Ta Ta O O O O O O Ta Ta O O S K Pr S S K Pr S S K Pr S S K Pr S S K Pr S S K Pr S S K Pr S S K Pr S S K Pr S S K Pr S S K Pr S S K Pr S S K Pr S S K Pr S S K Pr S S K Pr S S K Pr S S K Pr S", "substrate_atoms": 168, "positions_from_the_learned_potential_A": [[-9.54, -0.37, 7.47], [-4.99, -3.12, 7.47], [-8.6, -1.86, 8.28], [-5.92, -4.62, 8.27], [-7.41, -3.39, 8.28], [-7.12, -0.63, 8.28], [-5.33, -4.52, 10.07], [-9.18, -1.77, 10.07], [-6.98, -2.65, 11.41], [-7.54, -5.4, 11.41], [-6.03, -4.17, 11.8], [-8.48, -1.42, 11.8], [-5.19, -0.46, 12.62], [-9.33, -3.22, 12.62], [-6.91, -4.29, 13.72], [-7.6, -1.53, 13.72], [-6.07, -0.57, 14.54], [-8.44, -3.32, 14.54], [-5.11, -2.1, 14.92], [-9.4, -4.85, 14.92], [-7.72, -2.96, 16.27], [-6.8, -0.21, 16.27], [-9.4, -1.07, 17.62], [-5.11, -3.83, 17.62], [-8.44, -2.6, 18.0], [-6.07, -5.36, 18.0], [-7.6, -4.39, 18.82], [-6.91, -1.64, 18.82], [-9.33, -2.73, 19.91], [-5.19, -5.46, 19.93], [-8.45, -4.53, 20.67], [-6.04, -1.74, 20.81], [-7.54, -0.5, 21.15], [-7.0, -3.29, 21.15], [-5.44, -1.38, 22.56], [-9.32, -4.2, 22.38], [-7.04, -5.09, 24.14], [-7.48, -2.46, 23.84], [-6.07, -1.33, 24.44], [-8.62, -3.98, 24.07], [-4.94, -2.85, 25.07], [-9.68, -0.06, 25.1], [-4.7, -0.37, 7.47], [-9.82, -3.12, 7.47], [-3.76, -1.86, 8.28], [-10.76, -4.62, 8.27], [-2.57, -3.39, 8.28], [-2.28, -0.63, 8.28], [-10.17, -4.52, 10.07], [-4.35, -1.77, 10.07], [-2.14, -2.65, 11.41], [-2.7, -5.4, 11.41], [-10.87, -4.17, 11.8], [-3.64, -1.42, 11.8], [-0.35, -0.46, 12.62], [-4.49, -3.22, 12.62], [-2.07, -4.29, 13.72], [-2.77, -1.53, 13.72], [-1.23, -0.57, 14.54], [-3.61, -3.32, 14.54], [-9.95, -2.1, 14.92], [-4.56, -4.85, 14.92], [-2.88, -2.96, 16.27], [-1.96, -0.21, 16.27], [-4.56, -1.07, 17.62], [-9.95, -3.83, 17.62], [-3.61, -2.6, 18.0], [-10.91, -5.36, 18.0], [-2.77, -4.39, 18.82], [-2.07, -1.64, 18.82], [-4.49, -2.71, 19.96], [-10.02, -5.48, 19.93], [-3.64, -4.52, 20.68], [-1.2, -1.77, 20.66], [-2.71, -0.55, 21.15], [-2.13, -3.28, 21.13], [-10.04, -1.39, 22.37], [-4.32, -4.14, 22.46], [-11.81, -5.24, 24.23], [-2.56, -2.44, 24.12], [-1.06, -1.28, 24.07], [-3.63, -4.04, 24.17], [-9.8, -2.78, 24.99], [-4.63, -0.02, 24.88], [-9.54, -5.88, 7.47], [-4.99, -8.63, 7.47], [-8.6, -7.38, 8.28], [-5.92, -10.13, 8.27], [-7.41, -8.9, 8.28], [-7.12, -6.15, 8.28], [-5.33, -10.04, 10.07], [-9.18, -7.28, 10.07], [-6.98, -8.16, 11.41], [-7.54, -10.91, 11.41], [-6.03, -9.68, 11.8], [-8.48, -6.93, 11.8], [-5.19, -5.98, 12.62], [-9.33, -8.73, 12.62], [-6.91, -9.8, 13.72], [-7.6, -7.05, 13.72], [-6.07, -6.08, 14.54], [-8.44, -8.83, 14.54], [-5.11, -7.61, 14.92], [-9.4, -10.36, 14.92], [-7.72, -8.47, 16.27], [-6.8, -5.72, 16.27], [-9.4, -6.58, 17.62], [-5.11, -9.34, 17.62], [-8.44, -8.11, 18.0], [-6.07, -10.87, 18.0], [-7.6, -9.9, 18.82], [-6.91, -7.15, 18.82], [-9.32, -8.21, 19.94], [-5.19, -10.95, 19.97], [-8.46, -10.07, 20.65], [-6.06, -7.3, 20.69], [-7.56, -6.06, 21.16], [-6.97, -8.82, 21.16], [-5.3, -6.86, 22.41], [-9.3, -9.63, 22.33], [-7.04, -10.73, 23.92], [-7.47, -7.93, 24.02], [-6.0, -6.68, 24.13], [-8.53, -9.58, 24.0], [-5.18, -8.13, 25.12], [-9.36, -5.55, 25.03], [-4.7, -5.88, 7.47], [-9.82, -8.63, 7.47], [-3.76, -7.38, 8.28], [-10.76, -10.13, 8.27], [-12.24, -8.9, 8.28], [-11.96, -6.15, 8.28], [-10.17, -10.04, 10.07], [-4.35, -7.28, 10.07], [-11.81, -8.16, 11.41], [-12.37, -10.91, 11.41], [-10.87, -9.68, 11.8], [-3.64, -6.93, 11.8], [-10.02, -5.98, 12.62], [-4.49, -8.73, 12.62], [-11.75, -9.8, 13.72], [-12.44, -7.05, 13.72], [-10.91, -6.08, 14.54], [-13.28, -8.83, 14.54], [-9.95, -7.61, 14.92], [-4.56, -10.36, 14.92], [-12.55, -8.47, 16.27], [-11.63, -5.72, 16.27], [-4.56, -6.58, 17.62], [-9.95, -9.34, 17.62], [-3.61, -8.11, 18.0], [-10.91, -10.87, 18.0], [-12.44, -9.9, 18.82], [-11.75, -7.15, 18.82], [-4.5, -8.23, 19.97], [-10.02, -11.01, 19.93], [-13.35, -9.99, 20.88], [-10.87, -7.27, 20.74], [-2.68, -6.03, 21.13], [-11.82, -8.79, 21.11], [-10.29, -7.0, 22.59], [-13.83, -9.61, 22.72], [-11.93, -10.62, 24.57], [-12.25, -7.86, 24.88], [-10.65, -6.81, 24.42], [-13.49, -9.49, 24.67], [-9.73, -8.47, 25.05], [-4.55, -5.58, 24.96], [-9.62, -5.08, 42.93], [-6.61, -5.9, 42.85], [-2.48, -4.02, 42.66], [-5.17, -3.02, 42.62], [-2.62, -4.08, 39.84], [-9.31, -4.91, 39.72], [-3.7, -6.76, 39.74], [-6.34, -5.74, 39.56], [-3.74, -6.77, 36.81], [-2.37, -3.95, 36.64], [-6.4, -5.79, 36.63], [-1.0, -1.12, 36.46], [-6.41, -5.78, 33.75], [-3.42, -6.63, 33.57], [-9.07, -4.8, 33.57], [-2.05, -3.81, 33.4], [-9.14, -4.78, 30.71], [-6.13, -5.66, 30.62], [-2.16, -3.9, 30.42], [-4.77, -2.79, 30.46], [-2.34, -3.98, 27.49], [-0.53, -1.16, 27.54], [-4.88, -2.93, 27.57], [-6.02, -5.53, 27.64], [-8.0, -8.76, 42.93], [-5.0, -9.57, 42.85], [-10.55, -7.69, 42.66], [-3.56, -6.69, 42.62], [-10.68, -7.76, 39.84], [-7.7, -8.59, 39.72], [-11.76, -10.43, 39.74], [-4.73, -9.41, 39.56], [-11.81, -10.44, 36.81], [-10.44, -7.62, 36.64], [-4.79, -9.46, 36.63], [-9.06, -4.8, 36.46], [-4.8, -9.45, 33.75], [-11.49, -10.3, 33.57], [-7.45, -8.47, 33.57], [-10.11, -7.48, 33.4], [-7.5, -8.48, 30.71], [-4.46, -9.35, 30.43], [-10.23, -7.49, 30.42], [-3.19, -6.5, 30.36], [-10.39, -7.22, 27.64], [-8.93, -4.59, 27.52], [-3.53, -6.63, 27.05], [-13.47, -9.43, 27.33], [-1.55, -1.41, 42.93], [-8.22, -2.23, 42.85], [-4.1, -0.34, 42.66], [-11.63, -10.37, 42.62], [-4.23, -0.41, 39.84], [-1.25, -1.24, 39.72], [-5.31, -3.09, 39.74], [-7.95, -2.07, 39.56], [-5.36, -3.1, 36.81], [-3.99, -0.27, 36.64], [-8.02, -2.11, 36.63], [-7.45, -8.47, 36.46], [-8.02, -2.11, 33.75], [-5.04, -2.96, 33.57], [-1.0, -1.12, 33.57], [-3.66, -0.13, 33.4], [-1.02, -1.21, 30.71], [-7.7, -1.91, 30.44], [-3.69, -0.13, 30.47], [-11.12, -10.14, 30.18], [-3.5, -0.23, 27.72], [-7.07, -8.39, 27.45], [-10.72, -9.91, 26.92], [-7.11, -1.56, 26.78]], "relaxed_positions_A": [[-9.54, -0.37, 7.47], [-4.99, -3.12, 7.47], [-8.6, -1.86, 8.28], [-5.92, -4.62, 8.27], [-7.41, -3.39, 8.28], [-7.12, -0.63, 8.28], [-5.33, -4.52, 10.07], [-9.18, -1.77, 10.07], [-6.98, -2.65, 11.41], [-7.54, -5.4, 11.41], [-6.03, -4.17, 11.8], [-8.48, -1.42, 11.8], [-5.19, -0.46, 12.62], [-9.33, -3.22, 12.62], [-6.91, -4.29, 13.72], [-7.6, -1.53, 13.72], [-6.07, -0.57, 14.54], [-8.44, -3.32, 14.54], [-5.11, -2.1, 14.92], [-9.4, -4.85, 14.92], [-7.72, -2.96, 16.27], [-6.8, -0.21, 16.27], [-9.4, -1.07, 17.62], [-5.11, -3.83, 17.62], [-8.44, -2.6, 18.0], [-6.07, -5.36, 18.0], [-7.6, -4.39, 18.82], [-6.91, -1.64, 18.82], [-9.33, -2.71, 19.89], [-5.2, -5.45, 19.94], [-8.45, -4.51, 20.68], [-6.03, -1.72, 20.82], [-7.54, -0.48, 21.13], [-7.0, -3.28, 21.13], [-5.43, -1.37, 22.55], [-9.33, -4.18, 22.36], [-7.04, -5.05, 24.1], [-7.52, -2.41, 23.76], [-6.07, -1.34, 24.44], [-8.62, -3.94, 24.05], [-4.99, -2.83, 25.03], [-9.69, -0.04, 25.07], [-4.7, -0.37, 7.47], [-9.82, -3.12, 7.47], [-3.76, -1.86, 8.28], [-10.76, -4.62, 8.27], [-2.57, -3.39, 8.28], [-2.28, -0.63, 8.28], [-10.17, -4.52, 10.07], [-4.35, -1.77, 10.07], [-2.14, -2.65, 11.41], [-2.7, -5.4, 11.41], [-10.87, -4.17, 11.8], [-3.64, -1.42, 11.8], [-0.35, -0.46, 12.62], [-4.49, -3.22, 12.62], [-2.07, -4.29, 13.72], [-2.77, -1.53, 13.72], [-1.23, -0.57, 14.54], [-3.61, -3.32, 14.54], [-9.95, -2.1, 14.92], [-4.56, -4.85, 14.92], [-2.88, -2.96, 16.27], [-1.96, -0.21, 16.27], [-4.56, -1.07, 17.62], [-9.95, -3.83, 17.62], [-3.61, -2.6, 18.0], [-10.91, -5.36, 18.0], [-2.77, -4.39, 18.82], [-2.07, -1.64, 18.82], [-4.49, -2.7, 19.96], [-10.02, -5.48, 19.92], [-3.66, -4.47, 20.79], [-1.19, -1.75, 20.66], [-2.7, -0.53, 21.13], [-2.12, -3.26, 21.11], [-10.01, -1.35, 22.34], [-4.23, -4.14, 22.54], [-11.78, -5.29, 24.04], [-2.57, -2.39, 24.01], [-1.07, -1.26, 24.04], [-3.5, -4.05, 24.36], [-9.82, -2.75, 24.96], [-4.65, -0.03, 24.85], [-9.54, -5.88, 7.47], [-4.99, -8.63, 7.47], [-8.6, -7.38, 8.28], [-5.92, -10.13, 8.27], [-7.41, -8.9, 8.28], [-7.12, -6.15, 8.28], [-5.33, -10.04, 10.07], [-9.18, -7.28, 10.07], [-6.98, -8.16, 11.41], [-7.54, -10.91, 11.41], [-6.03, -9.68, 11.8], [-8.48, -6.93, 11.8], [-5.19, -5.98, 12.62], [-9.33, -8.73, 12.62], [-6.91, -9.8, 13.72], [-7.6, -7.05, 13.72], [-6.07, -6.08, 14.54], [-8.44, -8.83, 14.54], [-5.11, -7.61, 14.92], [-9.4, -10.36, 14.92], [-7.72, -8.47, 16.27], [-6.8, -5.72, 16.27], [-9.4, -6.58, 17.62], [-5.11, -9.34, 17.62], [-8.44, -8.11, 18.0], [-6.07, -10.87, 18.0], [-7.6, -9.9, 18.82], [-6.91, -7.15, 18.82], [-9.32, -8.2, 19.92], [-5.2, -10.93, 19.94], [-8.47, -10.04, 20.66], [-6.04, -7.27, 20.71], [-7.56, -6.05, 21.15], [-6.98, -8.8, 21.15], [-5.32, -6.87, 22.43], [-9.32, -9.65, 22.32], [-7.05, -10.72, 23.9], [-7.49, -7.92, 24.04], [-6.02, -6.65, 24.15], [-8.54, -9.58, 24.0], [-5.2, -8.11, 25.13], [-9.37, -5.53, 25.0], [-4.7, -5.88, 7.47], [-9.82, -8.63, 7.47], [-3.76, -7.38, 8.28], [-10.76, -10.13, 8.27], [-12.24, -8.9, 8.28], [-11.96, -6.15, 8.28], [-10.17, -10.04, 10.07], [-4.35, -7.28, 10.07], [-11.81, -8.16, 11.41], [-12.37, -10.91, 11.41], [-10.87, -9.68, 11.8], [-3.64, -6.93, 11.8], [-10.02, -5.98, 12.62], [-4.49, -8.73, 12.62], [-11.75, -9.8, 13.72], [-12.44, -7.05, 13.72], [-10.91, -6.08, 14.54], [-13.28, -8.83, 14.54], [-9.95, -7.61, 14.92], [-4.56, -10.36, 14.92], [-12.55, -8.47, 16.27], [-11.63, -5.72, 16.27], [-4.56, -6.58, 17.62], [-9.95, -9.34, 17.62], [-3.61, -8.11, 18.0], [-10.91, -10.87, 18.0], [-12.44, -9.9, 18.82], [-11.75, -7.15, 18.82], [-4.5, -8.22, 19.95], [-10.02, -11.0, 19.92], [-13.36, -9.97, 20.9], [-10.87, -7.24, 20.78], [-2.67, -6.01, 21.13], [-11.83, -8.77, 21.1], [-10.24, -7.05, 22.59], [-13.85, -9.6, 22.7], [-11.95, -10.59, 24.59], [-12.28, -7.84, 24.87], [-10.64, -6.82, 24.43], [-13.5, -9.48, 24.69], [-9.76, -8.51, 25.06], [-4.54, -5.61, 24.92], [-9.74, -5.09, 42.8], [-6.73, -5.91, 42.71], [-2.6, -4.02, 42.53], [-5.3, -3.03, 42.49], [-2.74, -4.09, 39.71], [-9.43, -4.92, 39.59], [-3.82, -6.77, 39.61], [-6.46, -5.75, 39.43], [-3.87, -6.78, 36.68], [-2.49, -3.96, 36.5], [-6.53, -5.8, 36.5], [-1.12, -1.13, 36.33], [-6.53, -5.79, 33.61], [-3.54, -6.64, 33.44], [-9.19, -4.8, 33.44], [-2.17, -3.82, 33.27], [-9.25, -4.77, 30.57], [-6.24, -5.66, 30.51], [-2.23, -3.86, 30.5], [-4.83, -2.79, 30.35], [-2.52, -4.0, 26.83], [-0.56, -1.14, 27.45], [-4.96, -2.93, 27.54], [-6.14, -5.52, 27.5], [-8.12, -8.77, 42.8], [-5.12, -9.58, 42.71], [-10.67, -7.7, 42.53], [-3.68, -6.7, 42.49], [-10.81, -7.77, 39.71], [-7.82, -8.59, 39.59], [-11.88, -10.44, 39.61], [-4.85, -9.42, 39.43], [-11.93, -10.45, 36.68], [-10.56, -7.63, 36.5], [-4.91, -9.47, 36.5], [-9.18, -4.81, 36.33], [-4.92, -9.46, 33.61], [-11.61, -10.31, 33.44], [-7.58, -8.48, 33.44], [-10.23, -7.49, 33.27], [-7.6, -8.47, 30.56], [-4.54, -9.33, 30.37], [-10.31, -7.48, 30.32], [-3.27, -6.44, 30.13], [-10.46, -7.17, 27.53], [-9.05, -4.53, 27.44], [-3.63, -6.68, 27.01], [-13.5, -9.47, 27.3], [-1.67, -1.42, 42.8], [-8.35, -2.24, 42.71], [-4.22, -0.35, 42.53], [-11.75, -10.38, 42.49], [-4.36, -0.42, 39.71], [-1.37, -1.25, 39.59], [-5.43, -3.09, 39.61], [-8.08, -2.08, 39.43], [-5.48, -3.1, 36.68], [-4.11, -0.28, 36.5], [-8.14, -2.12, 36.5], [-7.57, -8.48, 36.33], [-8.14, -2.11, 33.61], [-5.16, -2.97, 33.44], [-1.13, -1.13, 33.44], [-3.78, -0.14, 33.27], [-1.11, -1.23, 30.57], [-7.78, -1.89, 30.42], [-3.76, -0.1, 30.38], [-11.17, -10.12, 30.02], [-3.53, -0.28, 27.62], [-7.17, -8.39, 27.32], [-10.75, -9.92, 26.89], [-7.17, -1.58, 26.74]], "largest_force_eV_per_A": 0.074}, "run_times": ["structure search with the learned potential PET-MAD and D3 (240 atoms): 481 s on 16 vCPUs (AMD EPYC).", "r²SCAN+rVV10 potentials and edges of a bulk crystal in our DFT code, 2 runs (4 to 14 atoms): 5 to 9 s each on 16 vCPUs (AMD EPYC, Intel Xeon).", "HSE06 band edges of a bulk crystal in our DFT code (14 atoms): 10 s on 16 vCPUs (AMD EPYC).", "HSE06 band edges of a bulk crystal in our DFT code (4 atoms): 12 s on 16 vCPUs (AMD EPYC).", "r²SCAN+rVV10 relaxation of a slab in our DFT code, 3 runs (72 to 240 atoms): 175 to 2,599 s each on 16 vCPUs (Intel Xeon).", "r²SCAN+rVV10 single point of a slab in our DFT code, 3 runs (72 to 240 atoms): 48 to 644 s each on 16 vCPUs (Intel Xeon)."]}